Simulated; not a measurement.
{"property": "nucleation of a metal on a surface: a small cluster, flat against heaped", "metal": "Rh", "atoms": 2, "substrate": "α-cristobalite SiO₂(101) with 4.9 NH₂ per nm²", "series": ["Rh clusters on α-cristobalite SiO₂(101) with 4.9 NH₂ per nm², by the number of atoms", "Clusters of 2 atoms on α-cristobalite SiO₂(101) with 4.9 NH₂ per nm², by the metal", "Clusters of 2 Rh atoms, by the substrate"], "slab": "The slab was cut from the bulk crystal, with two sheets of tetrahedra. Its lowest layers are held at the bulk's places, and their cut bonds are capped with H. Its top was annealed with the learned potential PET-MAD-S 1.6, and r²SCAN+rVV10 then chose among several forms. Its cell has 120 atoms. Its top sheet keeps the crystal's tilts. So a structure in which the slab's atoms have moved far can count some of that gain as binding.", "method": "Plane-wave PAW DFT, with a dipole correction, a 2×2 k-mesh and 0.03 eV of Gaussian smearing, from which the energies are extrapolated to none. r²SCAN+rVV10 (cutoff 570 eV) chose the structures. PBEsol (510 eV) and rev-vdW-DF2 (510 eV) relaxed those again wherever they give a value, with no wider search. All are on r²SCAN+rVV10's lattice. HSE06+D3(BJ) (510 eV) gives single points on r²SCAN+rVV10's structures. In the DFT code each final energy had a search for lower electronic states with collinear spins, which doesn't try every magnetic order. There is no spin–orbit, zero-point or thermal term, and no vibrations were calculated. The free atom is in each method's lowest state, which needn't be the real atom's.", "search": "The learned potentials PET-MAD-S v1.6.0 and PET-OMat-S v1.0.0 (with D3) and a third one relaxed 350 random, grown and altered starts, and any that split or came within 4.3 Å of its periodic image was dropped. r²SCAN+rVV10 at 450 eV on a 1×1 k-mesh shifted off Γ began to relax 16 of their low structures, and went on with 5, of which 3 had the full settings. A potential also chose some of the relaxations' steps, but every structure here ends on DFT's own forces (at most 0.06 eV/Å, or 0.08 in the other relaxed methods).", "definitions": "A cluster is heaped if an atom sits on top of others, or stands over 1.2 Å above one and clearly further from the slab, so an upright one counts. Any other is called flat, and can be tilted, puckered or even three-dimensional. Either may be a saddle. One under which a bond of the slab has parted counts apart, as reacted. Reactions, alloying and defects weren't searched for. But for their difference, the energies are of the lower of flat and heaped, and a positive binding is a gain.", "known_errors": "This method missed our own marks against measurements. In r²SCAN+rVV10, dimers' binding on metals had a median error of 47% (0.09 eV; always guessing the measured median gives 34%), too strong in 6 of 14, with the right sign in 10 of 11 changes over 0.1 eV. Lone atoms' binding, nearly all on metals, had a median error of 26% (0.53 eV; always guessing the measured median gives 15%), too strong in 21 of 26, with the right sign in 48 of 62 changes over 0.1 eV. Whether the flat cluster of six is the lower gave the observed wetting in 50 of 59 pairs, and wrongly said 'wets' in 9 and 'does not wet' in 0, while guessing that metals alone are wetted gets 50. No nitride, silica or passivated face was among these. A search of twice the effort from another seed, on 25 random pairs of this sort, ended over 0.1 eV lower for 8 of 129 structures and as much higher for 1 (by at most 1.2 eV, or 11% of that one's binding against free atoms). It found 6 forms that the first hadn't, and missed 3. With a denser mesh (and a metal one layer thicker) or a wider sheet, the binding per atom of 12 clusters of four against free atoms moved by at most 0.09 eV (2%). Heaped less flat moved by at most 0.11 eV (10% of its mean size), but for one case whose new search missed the lowest heap, by 2.0 eV.", "doubts": ["Some of these results are doubtful; see the notes after them."], "energies_eV": {"heaped less flat, for the whole cluster (positive if flat is lower)": {"r²SCAN+rVV10": 0.86, "PBEsol": 1.55, "rev-vdW-DF2": 0.96, "HSE06+D3(BJ)": 0.8}, "binding per atom, against lone adatoms": {"r²SCAN+rVV10": 0.57, "PBEsol": 0.86, "rev-vdW-DF2": 0.72, "HSE06+D3(BJ)": 0.4}, "binding of the last atom, against a lone adatom": {"r²SCAN+rVV10": 1.14, "PBEsol": 1.72, "rev-vdW-DF2": 1.43, "HSE06+D3(BJ)": 0.81}, "energy per atom over the bulk metal": {"r²SCAN+rVV10": 2.99, "PBEsol": 2.83, "rev-vdW-DF2": 2.92}, "binding per atom, against free atoms": {"r²SCAN+rVV10": 2.8, "PBEsol": 3.84, "rev-vdW-DF2": 3.19, "HSE06+D3(BJ)": 2.41}}, "agreement_on_the_sign": {"heaped less flat, for the whole cluster (positive if flat is lower)": "all 4 methods agree", "binding per atom, against lone adatoms": "all 4 methods agree"}, "structures_in_r²SCAN+rVV10": {"surface_cell_ang": [[12.86, 0.0], [-2.05, 12.69]], "flat": {"shape": "a line", "raised_atoms": 0, "distances_between_neighbours_ang": [2.59], "each_atom's_nearest_in_the_slab_ang": ["N 2.04, O 2.21, Si 2.23", "N 2.05, O 2.19, N 2.31"], "heights_over_the_clean_slab's_highest_atom_but_H_ang": [-0.53, -0.68], "largest_move_of_a_slab_atom_but_H_ang": 0.86, "bader_charge_e": -0.23, "atoms'_Hirshfeld_moments_muB": [0.0, 0.0], "moment_of_the_cell_muB": 0.0, "highest_filled_and_lowest_empty_level_on_the_mesh_from_the_vacuum_eV": [-2.84, -0.8], "binding_within_the_cluster_lifted_off_and_frozen_eV": 2.03, "binding_of_that_frozen_cluster_to_the_slab_eV": 3.57, "distance_to_its_periodic_image_ang": 10.6, "atoms_from_its_middle_ang": ["Rh -0.74 1.06 0.07", "Rh 0.74 -1.06 -0.07"], "nearest_slab_atoms_ang": ["N -2.18 -0.29 0.60", "N 2.16 0.18 0.73", "O -0.88 -1.98 -1.23", "O 0.78 1.90 -1.30", "Si -1.68 -0.49 -1.23", "N 2.03 -2.97 0.17", "N -1.77 3.17 0.44", "Si 2.04 0.87 -0.92", "H -1.86 -0.98 1.26", "H 1.83 0.74 1.50", "Si -0.44 1.74 -2.45", "H -3.11 0.04 0.84", "H 3.08 -0.21 0.96", "H 1.56 -3.47 0.92", "H -2.75 2.98 0.64", "H 2.97 -2.75 0.49", "O -1.16 0.30 -2.66", "H -1.36 3.61 1.26", "O 2.49 -0.04 -2.21", "O -1.43 3.04 -2.24", "Si 2.00 -3.78 -1.37", "Si -1.60 4.09 -1.03"]}, "heaped": {"shape": "a line", "raised_atoms": 1, "distances_between_neighbours_ang": [2.31], "each_atom's_nearest_in_the_slab_ang": ["N 2.09, N 2.09", "H 2.49, H 2.77, H 2.84"], "heights_over_the_clean_slab's_highest_atom_but_H_ang": [0.06, 2.08], "largest_move_of_a_slab_atom_but_H_ang": 0.47, "bader_charge_e": -0.13, "atoms'_Hirshfeld_moments_muB": [0.6, 1.4], "moment_of_the_cell_muB": 2.0, "highest_filled_and_lowest_empty_level_on_the_mesh_from_the_vacuum_eV": [-3.15, -2.15], "binding_within_the_cluster_lifted_off_and_frozen_eV": 2.41, "binding_of_that_frozen_cluster_to_the_slab_eV": 2.33, "distance_to_its_periodic_image_ang": 11.9, "atoms_from_its_middle_ang": ["Rh -0.56 0.05 -1.01", "Rh 0.56 -0.05 1.01"], "nearest_slab_atoms_ang": ["N -0.36 -2.01 -1.29", "N -0.62 2.14 -0.96", "H 2.40 -0.78 -0.49", "H 0.54 -2.20 -0.84", "H 0.07 2.37 -0.25", "H -1.54 2.41 -0.65", "H -1.07 -2.51 -0.76", "O -0.06 1.45 -3.64", "Si -0.26 2.67 -2.59", "Si -0.37 -2.38 -3.00", "O 0.24 -1.18 -3.88", "Si 0.98 0.26 -4.01"]}}, "states_in_HSE06+D3(BJ)": {"flat": {"moment_of_the_cell_muB": 0.0, "highest_filled_and_lowest_empty_level_on_the_mesh_from_the_vacuum_eV": [-3.55, -0.78]}, "heaped": {"moment_of_the_cell_muB": 2.0, "highest_filled_and_lowest_empty_level_on_the_mesh_from_the_vacuum_eV": [-3.64, -1.83]}, "clean slab": {"band_edges_from_the_vacuum_on_a_2x2_mesh_through_Gamma_eV": [-6.7, -0.61]}, "D3's_part_of_heaped_less_flat_which_can_jump_with_coordination_eV": 0.25}, "lone_adatom": {"binding_against_the_free_atom_eV": {"r²SCAN+rVV10": 2.23, "PBEsol": 2.98, "rev-vdW-DF2": 2.47, "HSE06+D3(BJ)": 2.0}, "in_r²SCAN+rVV10": {"each_atom's_nearest_in_the_slab_ang": ["N 2.08, N 2.11"], "heights_over_the_clean_slab's_highest_atom_but_H_ang": [0.01], "largest_move_of_a_slab_atom_but_H_ang": 0.56, "bader_charge_e": -0.05, "atoms'_Hirshfeld_moments_muB": [0.9], "moment_of_the_cell_muB": 1.0, "highest_filled_and_lowest_empty_level_on_the_mesh_from_the_vacuum_eV": [-3.23, -2.06]}}, "free_atom's_unpaired_electrons": {"r²SCAN+rVV10": 3.0, "PBEsol": 3.0, "rev-vdW-DF2": 3.0, "HSE06+D3(BJ)": 3.0}, "bulk_metal_cohesive_energy_eV": {"r²SCAN+rVV10": 5.79, "PBEsol": 6.67, "rev-vdW-DF2": 6.11}, "clean_slab_in_r²SCAN+rVV10": {"band_edges_from_the_vacuum_on_a_2x2_mesh_through_Gamma_eV": [-5.94, -0.5]}, "notes_on_the_results": {"doubts": ["Under the flat cluster, a slab atom over 4.5 Å away moved by 1.3 Å, so its energy may include a change of the surface itself.", "An atom of the flat cluster lies 0.7 Å below the slab's highest atom but H, and so in the surface or a hollow of it."]}, "run_times": ["relaxations with a learned potential, and not DFT, 6 runs (121 to 122 atoms): 1 to 11 s each on one shared H100.", "search for a cluster's structures on the learned potential PET-MAD-S v1.6.0, 2 runs (121 to 122 atoms): 397 to 1,054 s each on 8 vCPUs (AMD EPYC, Intel Xeon).", "search for a cluster's structures on the learned potential PET-OMat-S v1.0.0, 2 runs (121 to 122 atoms): 415 to 909 s each on 8 vCPUs (AMD EPYC, Intel Xeon).", "r²SCAN+rVV10 points of a first look at a cluster, in the DFT code, 16 runs (121 to 122 atoms): 206 to 798 s each on 8 vCPUs (AMD EPYC, AMD EPYC 9755, Intel Xeon).", "r²SCAN+rVV10 points of a first look at a cluster (first steps chosen on PET-MAD-S v1.6.0, corrected to them), in the DFT code, 5 runs (121 to 122 atoms): 280 to 838 s each on 8 vCPUs (AMD EPYC, AMD EPYC 9755).", "r²SCAN+rVV10 points of a first look at a cluster (first steps chosen on PET-OMat-S v1.0.0, corrected to them), in the DFT code, 3 runs (121 to 122 atoms): 235 to 428 s each on 8 vCPUs (AMD EPYC 9755, Intel Xeon).", "r²SCAN+rVV10 points that relax a cluster (first steps chosen on PET-MAD-S v1.6.0, corrected to them), in the DFT code, 3 runs (121 to 122 atoms): 68 to 1,503 s each on 8 vCPUs (AMD EPYC 9755, Intel Xeon).", "r²SCAN+rVV10 points that relax a cluster (first steps chosen on PET-OMat-S v1.0.0, corrected to them), in the DFT code (122 atoms): 663 s on 8 vCPUs (AMD EPYC 9755).", "r²SCAN+rVV10 points that relax a cluster, in the DFT code, 5 runs (121 to 122 atoms): 264 to 915 s each on 8 vCPUs (Intel Xeon).", "r²SCAN+rVV10 points that relax a cluster, with the search for lower states (first steps chosen on PET-MAD-S v1.6.0, corrected to them), in the DFT code (122 atoms): 328 s on 16 vCPUs (AMD EPYC).", "r²SCAN+rVV10 points that relax a cluster, with the search for lower states, in the DFT code, 3 runs (121 to 122 atoms): 713 to 1,003 s each on 16 vCPUs (Intel Xeon, Intel Xeon 6975P-C).", "PBEsol points that relax a cluster, with the search for lower states (first steps chosen on PET-MAD-S v1.6.0, corrected to them), in the DFT code (122 atoms): 202 s on 16 vCPUs (Intel Xeon 6975P-C).", "rev-vdW-DF2 points that relax a cluster, with the search for lower states (first steps chosen on PET-MAD-S v1.6.0, corrected to them), in the DFT code (122 atoms): 186 s on 16 vCPUs (Intel Xeon).", "HSE06+D3(BJ) single point of a cluster on its slab, with the search for lower states, in the DFT code, 3 runs (121 to 122 atoms): 2,389 to 4,819 s each on 32 vCPUs (AMD EPYC 9755).", "r²SCAN+rVV10 single points of a cluster lifted off its slab, with the search for lower states, in the DFT code, 2 runs (2 atoms): 263 to 1,532 s each on 8 vCPUs (Intel Xeon).", "PBEsol points that relax a cluster, with the search for lower states, in the DFT code, 2 runs (121 to 122 atoms): 399 to 528 s each on 16 vCPUs (AMD EPYC 9755, Intel Xeon 6975P-C).", "rev-vdW-DF2 points that relax a cluster, with the search for lower states, in the DFT code, 2 runs (121 to 122 atoms): 274 to 392 s each on 16 vCPUs (Intel Xeon).", "r²SCAN+rVV10 relaxation of a clean slab (120 atoms): 215 s on 16 vCPUs (AMD EPYC).", "test of whether clusters break a slab's bonds, on the learned potential PET-MAD-S v1.6.0 (124 atoms): 428 s on 4 vCPUs (AMD EPYC).", "test of whether clusters break a slab's bonds, on the learned potential PET-OMat-S v1.0.0 (124 atoms): 313 s on 4 vCPUs (AMD EPYC).", "drawing of a cluster's random starts, 14 runs (121 to 126 atoms): 2 to 3 s each on 4 vCPUs (AMD EPYC, Intel Xeon).", "PBEsol relaxation of a clean slab, 2 runs (120 atoms): 214 to 246 s each on 16 vCPUs (Intel Xeon).", "rev-vdW-DF2 relaxation of a clean slab, 2 runs (120 atoms): 66 to 260 s each on 16 vCPUs (AMD EPYC, Intel Xeon).", "r²SCAN+rVV10 single point of a clean slab, with the search for lower states, in the DFT code (120 atoms): 260 s on 16 vCPUs (Intel Xeon).", "r²SCAN+rVV10 states of a free atom in the DFT code (1 atoms): 56 s on 8 vCPUs (AMD EPYC).", "r²SCAN+rVV10 relaxation of a bulk metal in the DFT code (1 atoms): 12 s on 8 vCPUs (AMD EPYC).", "r²SCAN+rVV10 single point of a clean slab, for its band edges, in the DFT code (120 atoms): 12 s on 32 vCPUs (AMD EPYC).", "PBEsol single point of a clean slab, with the search for lower states, in the DFT code (120 atoms): 73 s on 16 vCPUs (AMD EPYC).", "PBEsol states of a free atom in the DFT code (1 atoms): 18 s on 8 vCPUs (AMD EPYC).", "PBEsol relaxation of a bulk metal in the DFT code (1 atoms): 8 s on 8 vCPUs (AMD EPYC).", "rev-vdW-DF2 single point of a clean slab, with the search for lower states, in the DFT code (120 atoms): 179 s on 16 vCPUs (Intel Xeon).", "rev-vdW-DF2 states of a free atom in the DFT code (1 atoms): 38 s on 8 vCPUs (AMD EPYC).", "rev-vdW-DF2 relaxation of a bulk metal in the DFT code (1 atoms): 8 s on 8 vCPUs (AMD EPYC).", "HSE06+D3(BJ) single point of a clean slab, with the search for lower states, in the DFT code (120 atoms): 1,652 s on 32 vCPUs (AMD EPYC 9755).", "HSE06+D3(BJ) states of a free atom in the DFT code (1 atoms): 57 s on 8 vCPUs (AMD EPYC).", "HSE06+D3(BJ) single point of a clean slab, for its band edges, in the DFT code (120 atoms): 156 s on 32 vCPUs (AMD EPYC 9755)."]}